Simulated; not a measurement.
{"formula": "Ca2TiIr3", "space_group": "P6_3/mmc", "property": "orbital make-up of the electronic states", "method": {"name": "r²SCAN, with Löwdin's projections of the states", "program": "our DFT code", "known_error": "In our tests on 61 crystals, our DFT code and VASP agreed within 0.05 eV on a centre and 1 point on a share nine times in ten, but another choice of orbitals often changes a share by 10 to 60% of itself, and typically moves a centre by 0.1 eV, or by 0.3 for an early metal's d and 0.7 for a metal's p."}, "notes": ["Our DFT code projects the states on free atoms' orbitals, made orthogonal by Löwdin's method, and our own script averages over energy, so counts and shares are approximate.", "A shell's centre is the mean energy of the middle 80% of its filled states, over all its element's atoms, and its marks are the means around their 10% and 90% points. Its count includes its share of the bonds, so a formally empty shell has one too.", "Energies are from the Fermi level, and states are counted down to −12 eV, or −17 for Ti 3d. A shell may have gaps between its marks, so its centre is a mean and needn't be a level. Weight in a distant band can pull a mark far out, and the centre too.", "Densities of states are of both spins, and are converged to about 5%, except beside narrow peaks and in dips. Those at the Fermi level are averaged over about 0.1 eV, so beside a steep edge they take in its tail.", "The rest of the states lies in shells that aren't named, such as most elements' outer s, or in no orbital, as between the atoms. Most metals' empty p shells aren't projected on, so their neighbours' counts and shares take in part of that weight.", "The empty d shell of Ca is projected on for the shares, and not for the counts.", "The d shell of Ca is wide enough to take in part of the neighbours' states, so its weight at the Fermi level can be too high.", "These states are calculated without spin–orbit coupling, which would split Ir 5d."], "values": {"filled_shells": {"Ti 3d": {"electrons_per_atom": 2.8, "centre_eV": -2.34, "lower_mark_eV": -4.2, "upper_mark_eV": -0.3}, "Ir 5d": {"electrons_per_atom": 8.3, "centre_eV": -2.6, "lower_mark_eV": -4.2, "upper_mark_eV": -0.8}}, "states_at_the_fermi_level_per_eV_per_atom": 0.78, "mean_states_per_eV_per_atom_in_ranges_from_the_fermi_level": {"−1.5 to 0 eV": 0.85, "−0.3 to 0 eV": 0.68, "0 to 0.3 eV": 0.59, "0 to 1.5 eV": 0.61}, "shares_at_the_fermi_level_percent": {"Ir 5d": 42, "Ti 3d": 24, "Ca 3d": 14, "the rest": 20}, "states_at_the_fermi_level_per_eV_per_atom_of_its_element": {"Ca 3d": 0.32, "Ti 3d": 1.13, "Ir 5d": 0.66}}, "structure": {"cell": {"a": 5.61, "c": 7.96}, "sites": [["Ca", "4f", "1/3", "2/3", 0.0685], ["Ti", "2a", 0, 0, 0], ["Ir", "6h", 0.8283, 0.6566, 0.25]], "relaxed_in": "r²SCAN", "starting_structure": "a guess, made by putting other elements into another crystal's structure, and relaxing or resizing it with learned potentials"}, "ground_state": {"method": "r²SCAN", "program": "our DFT code", "energy_above_hull_meV_per_atom": 0, "magnetic_order": "none"}, "notes_on_the_results": {"notes": ["Within 1.5 eV of the Fermi level the density of states, per eV and atom and averaged over about 0.1 eV, is highest (0.97) at −1.30 eV. Within 1.5 eV of the Fermi level it is lowest (0.46) at +0.45 eV."]}, "run_times": {"this_property": ["Our DFT code, r²SCAN single point with density of states, 2 runs (12 atoms, 245 k-points, 1,764-point k-mesh for the density of states): 17 s each on 16 vCPUs (AMD EPYC).", "Of these, the runs added for the analysis of the shells (methods run: r²SCAN) used 4.5 vCPU-minutes.", "Of these, the runs added for the analysis of the Fermi level (methods run: r²SCAN) used 4.5 vCPU-minutes.", "A calculation may also rest on runs that weren't added for it."]}}